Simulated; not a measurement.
{"material": "P4/nmm PrOBr(001) on F-43m AlAs(100)", "family": "junctions of semiconductors and insulators", "design": {"substrate": "AlAs", "film": "PrOBr", "fit": 1}, "method": "One abrupt interface between two stoichiometric slabs in vacuum, at 0 K, with the film strained to the substrate. Indices are on the axes of each space group's standard setting. Each crystal was relaxed beforehand in r²SCAN+rVV10 in VASP. The learned potential PET-MAD ranked its faces and endings, and with D3 chose the arrangement, and but for magnetic metals and some other magnets set the film's thinning and inner displacements and each slab's far face, which DFT holds as they are. r²SCAN+rVV10 in our DFT code (PAW, 480 eV, dipole correction) relaxed up to 6 Å on each side of the interface, and the same atoms of each slab alone, for up to three pairs of endings. The values are those of the pair with the highest work of separation less the cost of its two cuts, which is the potential's less what the bare slabs gain in DFT. Band edges are those of the unstrained bulk crystals in HSE06, plus any spin–orbit shift from r²SCAN in VASP, lined up by the atoms' potentials in each slab's middle, and followed to the interface along any field there.", "check_against_measurements": {"summary": "The valence offsets were compared with published measurements on 103 pairs, whatever face was measured, and the conduction offsets on 40, many of them derived from measured gaps. They were 0.91 and 0.93 eV off (root mean square). Half of the valence offsets were within 0.38 eV, but 19 missed by over 1 eV, and the worst by 3.9 eV. Sorted afterwards, those with a face that is said to be made neutral by a partly filled plane, or with a warning of a field, did no better than predicting no change, and those with a gap of over 6 eV were about 1.2 eV off. The work and the dipole are unchecked. About a fifth of the library was added after this comparison: most of its magnets, ordered alloys and semimetals, every crystal of over 24 atoms, and those with Pr, Nd or a noble gas.", "properties": {"valence offset": {"bar": "missed, with a mean error in a change of 0.92 eV, against a bar of 0.35 and 1.76 for predicting no change", "least_change_taken_as_resolved": "0.95 eV"}, "conduction offset": {"bar": "missed, with a mean error in a change of 0.70 eV, against a bar of 0.35 and 1.42 for predicting no change", "least_change_taken_as_resolved": "0.95 eV"}}}, "known_limit": "Our DFT code often warns that a k-mesh, which is shifted off Γ, lacks the crystal's symmetry. For 107 bulk crystals with that warning, the HSE06 gaps were within 0.1 eV of VASP's. Its effect on the slabs is untested.", "warnings": ["The 4f electrons of Pr are held in the core, as for a trivalent atom, by pslibrary's PAW files with an added f projector that was set by agreement with VASP.", "In real PrOBr, 4f levels can lie inside this gap, which may then be narrower by over 1 eV, with a higher valence edge, and neither code has them.", "Nothing tests how far the two crystals would react in time, or whether this interface could be grown. Other faces, endings or oxygen contents can give very different values."], "caution": "Some of these results are doubtful; see the notes after them.", "substrate": {"formula": "AlAs", "space_group": "F-43m", "lattice_lengths_A": [5.667, 5.667, 5.667], "face": "(100)", "cells_in_the_ending": 2, "outer_planes_before_relaxing": "Al, As₂ at 1.4 Å, Al₂ at 2.8 Å", "on_the_relaxed_bare_face": "each element's outermost atom lies at a depth of 0.0 Å for As and 0.1 Å for Al", "hse06_gap_eV": 1.98, "r2scan_rvv10_gap_without_spin_orbit_coupling_eV": 1.76, "spin_orbit_coupling_included": true, "bare_ionisation_energy_eV": 5.73, "bare_electron_affinity_eV": 3.75}, "film": {"formula": "PrOBr", "space_group": "P4/nmm", "lattice_lengths_A": [4.102, 4.102, 7.367], "face": "(001)", "cells_in_the_ending": 1, "outer_planes_before_relaxing": "Br, Pr at 1.5 Å, O₂ at 2.7 Å", "on_the_relaxed_bare_face": "each element's outermost atom lies at a depth of 0.0 Å for Br, 1.6 Å for Pr and 2.9 Å for O", "note": "The lattice lengths are the unstrained crystal's, and the bare levels the strained film's.", "hse06_gap_eV": 5.38, "r2scan_rvv10_gap_without_spin_orbit_coupling_eV": 4.8, "spin_orbit_coupling_included": true, "bare_ionisation_energy_eV": 7.59, "bare_electron_affinity_eV": 2.21}, "fit": "2 cells of PrOBr(001) on 2 of AlAs(100), with [1-10] along [001], in 32.1 Å² and 64 atoms; the film is strained by −2.3% and −2.3% in the plane and +3.9% along its normal", "values": {"valence_offset_eV": -2.75, "conduction_offset_eV": 0.65, "work_of_separation_J_per_m2": 0.43, "shortest_distance_across_A": 2.84, "interface_dipole_eV": -0.89, "alignment": "straddling (type I), with the lower conduction edge in AlAs and the higher valence edge in AlAs"}, "standard_errors": {}, "definitions": {"valence_offset_eV": "The film's valence edge less the substrate's.", "conduction_offset_eV": "The film's conduction edge less the substrate's.", "work_of_separation_J_per_m2": "The energy to part the interface into two relaxed slabs, with the film still strained.", "shortest_distance_across_A": "The shortest distance between an atom of the substrate and one of the film.", "interface_dipole_eV": "How far joining raises the film's levels against the substrate's, from where a common vacuum level puts them."}, "search": ["the learned potential PET-MAD, with D3's dispersion, relaxed 32 placings of 2 pairs of endings, and has a work of separation of 0.50 J/m² for this one", "AlAs(100) is made neutral by a partly filled outer plane, and ends, before relaxing and in 2 cells of its face, in Al, As₂ at 1.4 Å, Al₂ at 2.8 Å", "PrOBr ends, before relaxing and in one cell of its face, in Br, Pr at 1.5 Å, O₂ at 2.7 Å", "the potential has no spin, and was given La in place of Pr"], "other_endings": ["in the same DFT with AlAs ending in As, Al₂ at 1.4 Å, As₂ at 2.8 Å, which ranks 0.57 J/m² behind: valence offset −0.74 eV, conduction offset +2.66 eV, dipole +0.19 eV and work of separation 0.17 J/m², with a bare ionisation energy of 6.66 eV for AlAs and Br–As nearest across (its joined cell's furthest atom, of Al, moved 0.53 Å; less sure, for states deep in a bare slab's gap)"], "bonding": "shortest distance across 2.84 Å (Br–Al, the film's atom first); contacts within 1.17 times their covalent radii and 0.7 Å of both atoms' shortest: none", "structure": {"cell_A": [[4.007, 4.007, 0.0], [-4.007, 4.007, 0.0], [0.0, 0.0, 53.76]], "symbols": "Al As As Al Al As As Al Al As As Al Al As As Al Al As As Al Al As As Al Al As As Al Br Pr O O Pr Br Br Pr O O Pr Br Br Pr O O Pr Br Br Pr O O Pr Br Br Pr O O Pr Br Br Pr O O Pr Br", "substrate_atoms": 28, "positions_from_the_learned_potential_A": [[-2.0, 6.01, 6.74], [-2.0, 3.73, 6.56], [2.0, 4.29, 6.56], [0.0, 8.01, 8.03], [-0.0, 4.0, 8.03], [-0.02, 6.01, 9.48], [0.01, 2.0, 9.48], [-2.0, 6.01, 10.9], [2.0, 6.01, 10.9], [-2.0, 4.01, 12.31], [2.0, 4.01, 12.31], [-0.0, 0.0, 13.73], [0.0, 4.01, 13.73], [-0.0, 6.01, 15.15], [0.0, 2.0, 15.15], [-2.0, 6.01, 16.56], [-2.0, 2.0, 16.56], [-2.0, 4.01, 17.98], [2.0, 4.01, 17.98], [-0.0, 0.0, 19.4], [-0.0, 4.01, 19.39], [0.0, 6.0, 20.8], [0.0, 2.01, 20.8], [2.0, 2.01, 22.24], [-2.0, 2.01, 22.24], [-2.29, 4.01, 23.68], [2.28, 4.01, 23.68], [-0.0, 4.01, 24.06], [2.0, 4.02, 47.2], [0.0, 2.01, 45.56], [-2.0, 2.01, 44.31], [0.01, 0.01, 44.3], [2.0, 4.01, 43.05], [0.0, 2.01, 41.49], [2.01, 4.01, 39.37], [0.0, 2.01, 37.83], [-2.0, 2.01, 36.6], [0.0, 0.0, 36.6], [2.01, 4.01, 35.37], [0.0, 2.01, 33.84], [2.01, 4.01, 31.71], [0.0, 2.01, 30.19], [-2.0, 2.01, 28.91], [0.0, 0.0, 28.9], [2.01, 4.01, 27.67], [0.0, 2.09, 26.1], [-2.0, 4.02, 47.2], [0.0, 6.02, 45.56], [2.01, 2.01, 44.31], [0.01, 4.01, 44.3], [-2.0, 4.01, 43.05], [0.0, 6.02, 41.49], [-2.0, 4.01, 39.37], [0.0, 6.02, 37.83], [2.01, 2.01, 36.6], [0.0, 4.01, 36.6], [-2.0, 4.01, 35.37], [0.0, 6.02, 33.84], [-2.0, 4.01, 31.71], [0.0, 6.01, 30.19], [-2.0, 6.02, 28.91], [0.01, 4.01, 28.92], [-2.01, 4.01, 27.67], [0.0, 5.93, 26.1]], "relaxed_positions_A": [[-2.0, 6.01, 6.74], [-2.0, 3.73, 6.56], [2.0, 4.29, 6.56], [0.0, 8.01, 8.03], [-0.0, 4.0, 8.03], [-0.02, 6.01, 9.48], [0.01, 2.0, 9.48], [-2.0, 6.01, 10.9], [2.0, 6.01, 10.9], [-2.0, 4.01, 12.31], [2.0, 4.01, 12.31], [0.0, 0.0, 13.73], [0.0, 4.01, 13.73], [0.0, 6.01, 15.15], [0.0, 2.0, 15.15], [-2.0, 6.01, 16.56], [-2.0, 2.0, 16.56], [-2.0, 4.01, 17.98], [2.0, 4.01, 17.98], [-0.0, 0.0, 19.4], [-0.0, 4.01, 19.39], [-0.0, 6.0, 20.81], [-0.0, 2.01, 20.81], [2.0, 2.0, 22.25], [-2.0, 2.0, 22.25], [-2.28, 4.01, 23.71], [2.28, 4.01, 23.71], [-0.0, 4.01, 24.05], [2.0, 4.01, 47.16], [-0.0, 2.01, 45.52], [-2.0, 2.01, 44.27], [0.01, 0.01, 44.26], [2.0, 4.01, 43.01], [0.0, 2.01, 41.45], [2.0, 4.01, 39.33], [0.0, 2.01, 37.79], [-2.0, 2.01, 36.56], [0.0, 0.0, 36.56], [2.0, 4.01, 35.33], [0.0, 2.01, 33.79], [2.0, 4.01, 31.67], [0.0, 2.0, 30.12], [-2.0, 2.01, 28.89], [0.0, 0.0, 28.87], [2.0, 4.01, 27.66], [0.0, 2.07, 26.13], [-2.01, 4.01, 47.16], [-0.0, 6.02, 45.52], [2.01, 2.01, 44.27], [0.01, 4.01, 44.26], [-2.0, 4.01, 43.01], [0.0, 6.01, 41.45], [-2.0, 4.01, 39.33], [0.0, 6.01, 37.79], [2.0, 2.01, 36.56], [0.0, 4.01, 36.56], [-2.0, 4.01, 35.33], [0.0, 6.01, 33.79], [-2.0, 4.01, 31.67], [0.0, 6.02, 30.12], [-2.0, 6.01, 28.89], [0.0, 4.01, 28.9], [-2.0, 4.01, 27.66], [0.0, 5.94, 26.13]], "largest_force_eV_per_A": 0.013}, "notes_on_the_results": {"warnings": ["AlAs's bare levels, and so the dipole, are those of its partly filled plane, and may be far from a real surface's. So may the line-up, where the crystals hardly bond.", "Alone, the slab of AlAs has rearranged, moving an atom of Al by 1.4 Å, much as in the joined cell. Its bare levels are that slab's, and the work is measured against it."]}, "run_times": ["structure search with the learned potential PET-MAD and D3 (64 atoms): 217 s on 16 vCPUs (AMD EPYC).", "r²SCAN+rVV10 potentials and edges of a bulk crystal in our DFT code, 2 runs (2 to 6 atoms): 4 to 11 s each on 16 vCPUs (AMD EPYC).", "HSE06 band edges of a bulk crystal in our DFT code (2 atoms): 6 s on 16 vCPUs (AMD EPYC).", "HSE06 band edges of a bulk crystal in our DFT code (6 atoms): 23 s on 16 vCPUs (AMD EPYC).", "r²SCAN+rVV10 relaxation of a slab in our DFT code, 5 runs (28 to 64 atoms): 68 to 346 s each on 16 vCPUs (Intel Xeon).", "r²SCAN+rVV10 single point of a slab in our DFT code, 5 runs (28 to 64 atoms): 25 to 58 s each on 16 vCPUs (AMD EPYC, Intel Xeon)."]}